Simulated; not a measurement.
{"formula": "BaSnTe2", "space_group": "P2_1/c", "property": "Bader charges", "method": {"name": "r²SCAN+rVV10, with Bader's analysis of the density", "program": "our DFT code", "known_error": "In our tests on over 100 crystals, our DFT code's and VASP's mean charges of an element differed by 0.01 e in the median, and by about 0.3 e at most, in perchlorates, where our DFT code's match a calculation with all the electrons."}, "notes": ["Sites are numbered by element in the order of the structure's list, and are given only where an element's atoms differ by 0.05 e or more.", "A Bader charge is not an oxidation state: in a salt it's usually smaller, and in an alloy it also counts how the atoms share the space.", "Our own script averages the atoms' charges, and gives any maximum of the density on a bond between two like atoms of a non-metal or metalloid to those atoms.", "The values leave out spin–orbit coupling.", "The remaining notes are on the crystal's structure and ground state.", "The gap in r²SCAN+rVV10 is typically 20 to 30% too narrow, by our tests."], "caution": "The crystal's structure or ground state is in some doubt; see the notes after the results.", "values": {"mean_charges_e": {"Ba": 1.4, "Sn": 0.56, "Te": -0.98}, "charges_of_unlike_sites_e": {"Te1": -1.08, "Te2": -0.88}, "mean_basin_volumes_Å3": {"Ba": 28.7, "Sn": 31.1, "Te": 44.7}}, "structure": {"cell": {"a": 6.802, "b": 12.942, "c": 6.847, "beta": 98.03}, "sites": [["Ba", "4e", 0.1082, 0.1045, 0.2879], ["Sn", "4e", 0.5773, 0.135, 0.8346], ["Te", "4e", 0.1495, 0.1306, 0.7961], ["Te", "4e", 0.3848, 0.6433, 0.0989]], "relaxed_in": "r²SCAN+rVV10", "starting_structure": "a guess, made by putting other elements into another crystal's structure, and relaxing or resizing it with learned potentials"}, "ground_state": {"method": "r²SCAN+rVV10", "program": "our DFT code", "energy_above_hull_meV_per_atom": 24, "magnetic_order": "none"}, "notes_on_the_results": {"notes": ["The remaining notes are on the crystal's structure and ground state.", "The crystal's relaxation moved far from the starting structure."]}, "run_times": {"this_property": ["Our DFT code, r²SCAN+rVV10 single point with Bader charges (16 atoms, 72 k-points): 26 s on 16 vCPUs (AMD EPYC)."]}}